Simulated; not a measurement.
{"material": "amorphous Al₇₂Sr₁₆Si₁₂ oxide", "family": "silicate, aluminate and oxynitride glasses", "design": {"Al": 72, "Mg": 0, "Sr": 16, "La": 0, "Y": 0, "Sc": 0, "Ta": 0, "Ti": 0, "nitrogen": 0}, "nominal_atomic_percent": {"Al": 29.03, "Sr": 6.45, "Si": 4.84, "O": 59.68}, "method": "One small cell of this glass, which a learned potential quenched from the melt. r²SCAN in the DFT code relaxed the atoms without spin, in a cell whose volume the potential had set, and HSE06 was run on the result. A gap lies between a cell's highest filled and lowest empty levels at Γ, so tail and defect states count. The formation energy is from the elements' crystals and O₂ and N₂ molecules, with no correction. The quench is many orders of magnitude faster than any real melt's, and the glass has no hydrogen or pores, so a deposited film may be denser or lighter. This composition may crystallise or unmix when it is really melted.", "check_against_measurements": "None of these values has been checked against measurements.", "atoms_in_the_cell": {"Al": 22, "O": 46, "Si": 4, "Sr": 5}, "shows_crystalline_order": false, "formation_energy_ev_per_atom": -3.161, "r2scan_gap_ev": 4.452, "hse06_gap_ev": 5.504, "relaxation": {"converged": true, "steps": 5, "energy_change_ev": -0.074, "largest_force_left_ev_per_angstrom": 0.062}, "structure_from_the_learned_potential": {"cubic_cell_side_angstrom": 10.023, "positions_angstrom": {"Al": [[8.835, 4.654, 4.714], [2.031, 1.734, 0.499], [4.729, 5.311, 9.695], [6.261, 3.774, 1.428], [9.603, 6.166, 7.709], [9.103, 0.669, 7.317], [5.819, 3.595, 4.474], [2.727, 9.533, 2.07], [3.38, 3.533, 2.636], [7.435, 6.817, 0.228], [6.175, 0.83, 3.408], [4.594, 8.347, 10.019], [3.295, 6.581, 2.18], [0.808, 2.335, 3.993], [3.495, 1.291, 4.702], [0.022, 3.526, 6.853], [1.88, 3.991, 8.719], [4.893, 5.966, 6.5], [2.689, 6.897, 7.986], [4.813, 1.536, 0.509], [8.609, 7.236, 3.066], [8.485, 1.819, 1.883]], "O": [[6.475, 8.409, 10.015], [8.834, 5.206, 6.403], [6.91, 7.091, 3.336], [0.392, 0.785, 4.697], [5.429, 5.84, 8.177], [4.232, 7.116, 3.578], [1.43, 0.281, 1.171], [5.953, 0.815, 9.273], [2.984, 1.354, 9.022], [9.47, 5.828, 3.62], [3.404, 2.182, 1.499], [8.77, 7.205, 1.313], [4.26, 6.761, 0.717], [8.838, 2.391, 7.412], [1.281, 3.201, 0.086], [7.505, 3.707, 4.164], [3.019, 9.966, 3.733], [4.188, 9.721, 1.019], [0.941, 7.285, 7.855], [3.696, 8.266, 8.529], [0.383, 4.684, 8.179], [9.35, 8.591, 3.908], [5.109, 3.463, 0.012], [2.55, 5.006, 2.27], [2.584, 2.668, 4.02], [1.761, 2.846, 7.297], [3.244, 0.812, 6.396], [6.427, 5.44, 0.635], [7.927, 3.296, 1.093], [5.234, 1.831, 4.586], [7.982, 0.865, 3.429], [0.012, 2.454, 2.471], [0.173, 3.533, 5.099], [5.729, 7.352, 5.738], [0.816, 0.41, 7.708], [3.201, 6.495, 6.374], [2.979, 5.316, 8.953], [8.248, 0.02, 5.902], [5.351, 4.4, 5.904], [6.022, 1.676, 1.876], [2.105, 7.869, 2.127], [8.176, 9.662, 8.425], [5.751, 9.319, 4.102], [8.342, 6.426, 8.833], [5.099, 3.992, 2.867], [8.283, 0.393, 0.808]], "Si": [[2.211, 1.261, 7.583], [5.657, 7.678, 4.128], [7.231, 9.921, 9.717], [8.994, 0.04, 4.467]], "Sr": [[7.102, 4.053, 8.196], [0.234, 8.708, 9.925], [1.881, 7.995, 4.748], [5.638, 9.6, 6.814], [10.018, 4.742, 1.434]]}}, "structure_relaxed_by_dft": {"cubic_cell_side_angstrom": 10.023, "positions_angstrom": {"Al": [[8.838, 4.689, 4.71], [2.018, 1.734, 0.513], [4.724, 5.306, 9.679], [6.262, 3.791, 1.413], [9.608, 6.181, 7.712], [9.123, 0.678, 7.319], [5.831, 3.602, 4.46], [2.718, 9.524, 2.076], [3.388, 3.531, 2.644], [7.436, 6.829, 0.221], [6.162, 0.808, 3.408], [4.602, 8.344, 0.001], [3.312, 6.569, 2.175], [0.804, 2.353, 4.002], [3.499, 1.275, 4.705], [0.024, 3.541, 6.843], [1.873, 4.003, 8.722], [4.859, 5.944, 6.478], [2.693, 6.912, 7.976], [4.799, 1.528, 0.524], [8.598, 7.248, 3.054], [8.467, 1.834, 1.912]], "O": [[6.484, 8.424, 10.008], [8.831, 5.23, 6.4], [6.902, 7.06, 3.324], [0.375, 0.814, 4.711], [5.412, 5.821, 8.15], [4.235, 7.1, 3.578], [1.424, 0.27, 1.167], [5.956, 0.831, 9.288], [2.988, 1.352, 9.041], [9.489, 5.861, 3.615], [3.388, 2.158, 1.529], [8.772, 7.209, 1.307], [4.27, 6.755, 0.711], [8.846, 2.393, 7.377], [1.281, 3.199, 0.082], [7.512, 3.74, 4.167], [3.009, 9.944, 3.745], [4.183, 9.709, 1.027], [0.943, 7.299, 7.878], [3.74, 8.254, 8.516], [0.373, 4.689, 8.18], [9.339, 8.613, 3.882], [5.084, 3.465, 0.032], [2.551, 4.998, 2.259], [2.585, 2.658, 4.03], [1.753, 2.841, 7.312], [3.242, 0.814, 6.404], [6.435, 5.438, 0.588], [7.924, 3.31, 1.122], [5.235, 1.827, 4.567], [7.971, 0.894, 3.465], [0.015, 2.464, 2.474], [0.183, 3.574, 5.089], [5.731, 7.317, 5.728], [0.831, 0.4, 7.714], [3.178, 6.5, 6.359], [2.965, 5.336, 8.952], [8.268, 9.997, 5.923], [5.319, 4.387, 5.881], [6.023, 1.656, 1.88], [2.11, 7.851, 2.115], [8.179, 9.692, 8.445], [5.762, 9.295, 4.113], [8.341, 6.471, 8.818], [5.103, 4.006, 2.858], [8.278, 0.402, 0.836]], "Si": [[2.222, 1.261, 7.6], [5.659, 7.656, 4.124], [7.23, 9.949, 9.734], [8.992, 0.049, 4.478]], "Sr": [[7.118, 4.096, 8.149], [0.222, 8.705, 9.932], [1.86, 7.909, 4.717], [5.713, 9.49, 6.84], [0.005, 4.739, 1.436]]}}, "run_times": ["a learned potential's quench at 7 K/ps in LAMMPS, 4 melts to a run, 4 runs (399 to 400 atoms): 3,048 to 3,181 s each on 4 vCPUs (AMD EPYC).", "a learned potential's quench of 6 small cells in LAMMPS (82 atoms): 274 s on 4 vCPUs (AMD EPYC).", "r²SCAN relaxation, 6 runs (77 to 82 atoms): 26 to 43 s each on 16 vCPUs (AMD EPYC, Intel Xeon).", "r²SCAN single point, 6 runs (77 to 82 atoms): 7 to 11 s each on 16 vCPUs (AMD EPYC).", "HSE06 single point, 6 runs (77 to 82 atoms): 12 to 21 s each on 16 vCPUs (AMD EPYC, Intel Xeon)."]}